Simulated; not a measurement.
{"material": "Fm-3m CoSi₂(111) on Pmc2₁ ScAlN₂(110) [wurtzite (10-10)]", "family": "metals on semiconductors and insulators", "design": {"substrate": "ScAlN2", "film": "CoSi2", "fit": 1}, "method": "One abrupt interface between two stoichiometric slabs in vacuum, at 0 K, with the film strained to the substrate. Indices are on the axes of each space group's standard setting. Each crystal was relaxed beforehand in r²SCAN+rVV10 in VASP. The learned potential PET-MAD ranked its faces and endings, and with D3 chose the arrangement, and but for magnetic metals and some other magnets set the film's thinning and inner displacements and each slab's far face, which DFT holds as they are. r²SCAN+rVV10 in our DFT code (PAW, 480 eV, dipole correction) relaxed up to 6 Å on each side of the interface, and the same atoms of each slab alone, for up to three pairs of endings. The values are those of the pair with the highest work of separation less the cost of its two cuts, which is the potential's less what the bare slabs gain in DFT. Band edges are those of the unstrained bulk crystals in HSE06, plus any spin–orbit shift from r²SCAN in VASP, lined up by the atoms' potentials in each slab's middle, and followed to the interface along any field there.", "check_against_measurements": {"summary": "The barriers were compared with published measurements on 249 pairs, whatever face was measured and with a pair's two barriers related by its measured gap, and were 0.45 eV off for electrons and 0.53 for holes (root mean square), with the largest misses on wide gaps. Their differences between two substrates under one metal beat predicting none, though for electrons only narrowly without the gaps of over 5 eV, but those between two metals on one substrate didn't: they were 0.44 eV off against 0.38, though 70% of those measured at 0.2 eV or more had the right sign. The works were compared with those of 62 pairs, mostly from liquid drops on ceramics or glass and then raised by 28% (the median by which the solid metals' calculated surface energies exceed their liquids' measured surface tensions), and were 0.76 J/m² too high on average, most of all on nitrides, SiC and diamond, and their differences were worse than predicting none (1.04 against 0.54 J/m²). The dipole is unchecked. Where two metals' barriers were calculated to differ by 0.65 eV or more, the measured difference was typically a third of that, so a ranking of metals is the calculation's, and may not hold in real contacts. The 25 electron barriers that were calculated at 0.6 eV or less, with 1.5 eV or more for holes, were 0.5 eV too low on average. About a fifth of the library was added after this comparison: most of its magnets, ordered alloys and semimetals, every crystal of over 24 atoms, and those with Pr, Nd or a noble gas. Eleven electron barriers with those metals, seven of them Cr's, were then 0.77 eV off, or 0.43 without Cr on BN, which was 2.2 eV too low. Three more were stopped unfinished.", "properties": {"electron barrier": {"bar": "missed, with an error in a change of substrate of 0.63 eV, against a bar of 0.40 and 1.31 for predicting no change", "least_change_taken_as_resolved": "0.65 eV"}, "hole barrier": {"bar": "missed, with an error in a change of substrate of 0.80 eV, against a bar of 0.40 and 1.71 for predicting no change", "least_change_taken_as_resolved": "0.8 eV"}}, "failed": {"a barrier's change between two metals on one substrate": "an error of 0.44 eV, against a bar of 0.40 and 0.38 for predicting no change", "work of separation": "an error in a change of 1.04 J/m², against a bar of 0.45 and 0.54 for predicting no change"}}, "known_limit": "Against measurements of liquid metals on crystals with a gap, this method's works of separation did worse than predicting no change. They are those of ideal, clean faces, and can be many times the measured ones, above all on diamond, SiC and nitrides.", "warnings": ["ScAlN₂ is a small ordered cell, which stands for a crystal whose mixed atoms are usually disordered. Its gap and band edges may differ from a random one's by a few tenths of an eV.", "Nothing tests how far the two crystals would react in time, or whether this interface could be grown. Other faces, endings or oxygen contents can give very different values."], "substrate": {"formula": "ScAlN2", "space_group": "Pmc2_1", "lattice_lengths_A": [3.322, 5.916, 4.934], "face": "(110)", "cells_in_the_ending": 1, "outer_planes_before_relaxing": "ScAlN₂, ScAlN₂ at 1.0 Å, ScAlN₂ at 3.0 Å", "on_the_relaxed_bare_face": "each element's outermost atom lies at a depth of 0.0 Å for Sc, 0.1 Å for N and 0.5 Å for Al", "hse06_gap_eV": 4.21, "r2scan_rvv10_gap_without_spin_orbit_coupling_eV": 3.37, "spin_orbit_coupling_included": false, "bare_ionisation_energy_eV": 5.17, "bare_electron_affinity_eV": 0.96}, "film": {"formula": "CoSi2", "space_group": "Fm-3m", "lattice_lengths_A": [5.308, 5.308, 5.308], "face": "(111)", "cells_in_the_ending": 1, "outer_planes_before_relaxing": "Si, Co at 0.8 Å, Si at 1.5 Å", "on_the_relaxed_bare_face": "each element's outermost atom lies at a depth of 0.0 Å for Si and 0.6 Å for Co", "note": "The lattice lengths are the unstrained crystal's, and the bare levels the strained film's.", "bare_work_function_eV": 5.19}, "fit": "8 cells of CoSi₂(111) on 3 of ScAlN₂(110), with [1-21] along [1-10], in 100.4 Å² and 264 atoms; the film is strained by +4.4% and −1.4% in the plane and −0.6% along its normal", "values": {"electron_barrier_eV": 1.44, "hole_barrier_eV": 2.77, "work_of_separation_J_per_m2": 1.92, "shortest_distance_across_A": 1.79, "interface_dipole_eV": 2.79}, "standard_errors": {}, "definitions": {"electron_barrier_eV": "The substrate's conduction edge less the Fermi level.", "hole_barrier_eV": "The Fermi level less the substrate's valence edge.", "work_of_separation_J_per_m2": "The energy to part the interface into two relaxed slabs, with the film still strained.", "shortest_distance_across_A": "The shortest distance between an atom of the substrate and one of the film.", "interface_dipole_eV": "How far joining raises the film's levels against the substrate's, from where a common vacuum level puts them."}, "search": ["the learned potential PET-MAD, with D3's dispersion, relaxed 32 placings, and has a work of separation of 2.03 J/m² for this one", "ScAlN₂ ends, before relaxing and in one cell of its face, in ScAlN₂, ScAlN₂ at 1.0 Å, ScAlN₂ at 3.0 Å", "CoSi₂ ends, before relaxing and in one cell of its face, in Si, Co at 0.8 Å, Si at 1.5 Å", "ScAlN₂'s indices are on its ordered cell's axes, and its (110) is the (10-10) face of its parent wurtzite"], "other_endings": [], "bonding": "shortest distance across 1.79 Å (Si–N, the film's atom first); contacts within 1.17 times their covalent radii and 0.7 Å of both atoms' shortest: Si–N 5.0 per nm² at 1.79–1.94 Å, Co–N 2.0 per nm² at 2.22–2.25 Å, Si–Al 2.0 per nm² at 2.43 Å, Si–Sc 2.0 per nm² at 2.53–2.63 Å, Co–Al 3.0 per nm² at 2.54–2.61 Å, Co–Sc 4.0 per nm² at 2.61–3.13 Å", "structure": {"cell_A": [[0.0, 6.784, 0.0], [-14.802, 0.0, 0.0], [0.0, 0.0, 44.8]], "symbols": "N Sc Al N N Al Sc N N Sc Al N N Al Sc N N Sc Al N N Al Sc N N Sc Al N N Al Sc N N Sc Al N N Al Sc N N Sc Al N N Al Sc N N Sc Al N N Al Sc N N Sc Al N N Al Sc N N Sc Al N N Al Sc N N Sc Al N N Al Sc N N Sc Al N N Al Sc N N Sc Al N N Al Sc N N Sc Al N N Al Sc N N Sc Al N N Al Sc N N Sc Al N N Al Sc N N Sc Al N N Al Sc N N Sc Al N N Al Sc N N Sc Al N N Al Sc N N Sc Al N N Al Sc N N Sc Al N N Al Sc N N Sc Al N N Al Sc N Si Co Si Si Co Si Si Co Si Si Co Si Si Co Si Si Co Si Si Co Si Si Co Si Si Co Si Si Co Si Si Co Si Si Co Si Si Co Si Si Co Si Si Co Si Si Co Si Si Co Si Si Co Si Si Co Si Si Co Si Si Co Si Si Co Si Si Co Si Si Co Si Si Co Si Si Co Si Si Co Si Si Co Si Si Co Si Si Co Si Si Co Si Si Co Si", "substrate_atoms": 168, "positions_from_the_learned_potential_A": [[-5.37, 4.73, 7.3], [-7.35, 4.68, 7.14], [-7.2, 1.22, 7.62], [-5.46, 1.12, 7.26], [-7.93, 6.41, 8.07], [-9.83, 6.36, 8.1], [-4.94, 2.88, 8.13], [-7.7, 2.9, 8.23], [-5.26, 6.38, 10.07], [-7.41, 6.29, 10.1], [-7.3, 2.87, 10.15], [-5.43, 2.75, 10.16], [-7.9, 1.3, 10.96], [-9.79, 1.21, 11.03], [-4.94, 4.52, 11.07], [-7.71, 4.48, 11.12], [-5.24, 1.23, 12.93], [-7.4, 1.18, 12.96], [-7.31, 4.5, 13.0], [-5.43, 4.39, 13.06], [-7.9, 2.95, 13.87], [-9.78, 2.85, 13.93], [-4.94, 6.16, 13.97], [-7.71, 6.12, 14.0], [-5.24, 2.85, 15.83], [-7.4, 2.81, 15.85], [-7.31, 6.12, 15.9], [-5.43, 6.02, 15.96], [-7.9, 4.58, 16.77], [-9.78, 4.47, 16.83], [-4.94, 1.0, 16.87], [-7.71, 0.96, 16.89], [-5.24, 4.48, 18.73], [-7.4, 4.44, 18.75], [-7.31, 0.96, 18.8], [-5.43, 0.86, 18.85], [-7.9, 6.2, 19.66], [-9.78, 6.1, 19.72], [-4.94, 2.63, 19.77], [-7.71, 2.59, 19.79], [-5.22, 6.11, 21.62], [-7.39, 6.09, 21.63], [-7.32, 2.58, 21.67], [-5.44, 2.5, 21.75], [-7.89, 1.05, 22.61], [-9.77, 0.95, 22.58], [-4.94, 4.26, 22.61], [-7.72, 4.23, 22.63], [-5.22, 0.94, 24.45], [-7.4, 0.9, 24.6], [-7.32, 4.3, 24.47], [-5.45, 4.16, 24.61], [-7.93, 2.8, 25.42], [-9.8, 2.54, 25.4], [-4.8, 5.9, 25.47], [-7.8, 5.82, 25.47], [-0.44, 4.73, 7.3], [-2.42, 4.68, 7.14], [-2.27, 1.22, 7.62], [-0.53, 1.12, 7.26], [-3.0, 6.41, 8.07], [-4.9, 6.36, 8.1], [-0.01, 2.88, 8.13], [-2.77, 2.9, 8.23], [-0.33, 6.38, 10.07], [-2.48, 6.29, 10.1], [-2.37, 2.87, 10.15], [-0.5, 2.75, 10.16], [-2.96, 1.3, 10.96], [-4.86, 1.21, 11.03], [-0.01, 4.52, 11.07], [-2.78, 4.48, 11.12], [-0.31, 1.23, 12.93], [-2.47, 1.18, 12.96], [-2.38, 4.5, 13.0], [-0.5, 4.39, 13.06], [-2.96, 2.95, 13.87], [-4.84, 2.85, 13.93], [-0.0, 6.16, 13.97], [-2.77, 6.12, 14.0], [-0.31, 2.85, 15.83], [-2.47, 2.81, 15.85], [-2.38, 6.12, 15.9], [-0.5, 6.02, 15.96], [-2.96, 4.58, 16.77], [-4.84, 4.47, 16.83], [-0.0, 1.0, 16.87], [-2.77, 0.96, 16.89], [-0.31, 4.48, 18.73], [-2.47, 4.44, 18.75], [-2.38, 0.96, 18.8], [-0.5, 0.86, 18.85], [-2.96, 6.2, 19.66], [-4.84, 6.1, 19.72], [-0.0, 2.63, 19.77], [-2.77, 2.59, 19.79], [-0.32, 6.13, 21.64], [-2.49, 6.09, 21.66], [-2.38, 2.6, 21.66], [-0.51, 2.52, 21.73], [-2.95, 1.09, 22.6], [-4.83, 0.95, 22.57], [-0.01, 4.27, 22.61], [-2.79, 4.2, 22.72], [-0.33, 1.09, 24.46], [-2.49, 1.19, 24.59], [-2.4, 4.26, 24.59], [-0.54, 4.1, 24.61], [-3.19, 2.91, 25.81], [-5.1, 2.52, 25.43], [-0.24, 5.97, 25.42], [-2.61, 6.01, 25.34], [-10.3, 4.73, 7.3], [-12.29, 4.68, 7.14], [-12.13, 1.22, 7.62], [-10.4, 1.12, 7.26], [-12.87, 6.41, 8.07], [-14.77, 6.36, 8.1], [-9.88, 2.88, 8.13], [-12.64, 2.9, 8.23], [-10.19, 6.38, 10.07], [-12.35, 6.29, 10.1], [-12.24, 2.87, 10.15], [-10.37, 2.75, 10.16], [-12.83, 1.3, 10.96], [-14.72, 1.21, 11.03], [-9.88, 4.52, 11.07], [-12.64, 4.48, 11.12], [-10.18, 1.23, 12.93], [-12.34, 1.18, 12.96], [-12.24, 4.5, 13.0], [-10.36, 4.39, 13.06], [-12.83, 2.95, 13.87], [-14.71, 2.85, 13.93], [-9.87, 6.16, 13.97], [-12.64, 6.12, 14.0], [-10.18, 2.85, 15.83], [-12.34, 2.81, 15.85], [-12.24, 6.12, 15.9], [-10.36, 6.02, 15.96], [-12.83, 4.58, 16.77], [-14.71, 4.47, 16.83], [-9.87, 1.0, 16.87], [-12.64, 0.96, 16.89], [-10.18, 4.48, 18.73], [-12.34, 4.44, 18.75], [-12.24, 0.96, 18.8], [-10.36, 0.86, 18.85], [-12.83, 6.2, 19.66], [-14.71, 6.1, 19.72], [-9.87, 2.63, 19.77], [-12.64, 2.59, 19.79], [-10.19, 6.11, 21.62], [-12.35, 6.09, 21.65], [-12.25, 2.6, 21.68], [-10.37, 2.51, 21.75], [-12.84, 1.08, 22.59], [-14.72, 0.98, 22.58], [-9.88, 4.28, 22.63], [-12.68, 4.22, 22.72], [-10.21, 0.96, 24.45], [-12.34, 1.02, 24.57], [-12.3, 4.34, 24.59], [-10.44, 4.14, 24.64], [-12.7, 2.83, 25.77], [-14.63, 2.59, 25.4], [-9.87, 5.91, 25.49], [-12.86, 5.97, 25.44], [-0.43, 0.93, 37.66], [-0.43, 5.48, 37.06], [-2.28, 6.65, 36.31], [-0.42, 5.46, 34.77], [-2.28, 6.62, 34.01], [-0.42, 1.02, 33.26], [-2.26, 6.63, 31.74], [-0.43, 1.04, 30.94], [-0.41, 5.59, 30.28], [-0.44, 0.96, 28.68], [-0.4, 5.58, 27.98], [-2.36, 6.49, 27.16], [-4.13, 0.93, 37.66], [-4.13, 5.48, 37.06], [-5.98, 6.65, 36.31], [-4.12, 5.46, 34.77], [-5.98, 6.62, 34.01], [-4.12, 1.02, 33.26], [-5.97, 6.68, 31.72], [-4.07, 1.07, 30.97], [-4.14, 5.61, 30.34], [-4.03, 1.05, 28.71], [-4.18, 5.57, 28.09], [-5.96, 0.03, 27.64], [-2.28, 4.32, 37.66], [-2.28, 2.09, 37.06], [-4.13, 3.25, 36.31], [-2.27, 2.06, 34.77], [-4.13, 3.23, 34.01], [-2.27, 4.41, 33.26], [-4.14, 3.28, 31.72], [-2.27, 4.39, 30.98], [-2.24, 2.2, 30.17], [-2.28, 4.5, 28.78], [-2.23, 2.09, 27.64], [-4.02, 3.44, 27.4], [-7.83, 0.93, 37.66], [-7.83, 5.48, 37.06], [-9.68, 6.65, 36.31], [-7.82, 5.46, 34.77], [-9.68, 6.62, 34.01], [-7.82, 1.02, 33.26], [-9.68, 6.67, 31.71], [-7.82, 1.03, 30.94], [-7.82, 5.61, 30.14], [-7.79, 1.17, 28.72], [-7.81, 5.54, 27.62], [-9.68, 6.74, 27.86], [-5.98, 4.32, 37.66], [-5.98, 2.09, 37.06], [-7.83, 3.25, 36.31], [-5.97, 2.06, 34.77], [-7.83, 3.23, 34.01], [-5.97, 4.41, 33.26], [-7.82, 3.23, 31.73], [-6.02, 4.45, 30.96], [-5.94, 2.23, 30.25], [-6.05, 4.41, 28.69], [-5.87, 2.23, 27.9], [-7.78, 3.17, 27.14], [-11.53, 0.93, 37.66], [-11.53, 5.48, 37.06], [-13.38, 6.65, 36.31], [-11.52, 5.46, 34.77], [-13.38, 6.62, 34.01], [-11.52, 1.02, 33.26], [-13.4, 6.63, 31.74], [-11.59, 1.06, 30.96], [-11.53, 5.59, 30.37], [-11.65, 1.02, 28.7], [-11.43, 5.45, 28.15], [-13.17, 6.43, 27.2], [-9.68, 4.32, 37.66], [-9.68, 2.09, 37.06], [-11.53, 3.25, 36.31], [-9.67, 2.06, 34.77], [-11.53, 3.23, 34.01], [-9.67, 4.41, 33.26], [-11.51, 3.26, 31.73], [-9.63, 4.43, 30.95], [-9.7, 2.21, 30.26], [-9.54, 4.31, 28.67], [-9.76, 2.15, 27.91], [-11.58, 3.3, 27.27], [-13.38, 4.32, 37.66], [-13.38, 2.09, 37.06], [-0.43, 3.25, 36.31], [-13.38, 2.06, 34.77], [-0.43, 3.23, 34.01], [-13.38, 4.41, 33.26], [-0.43, 3.24, 31.73], [-13.38, 4.38, 30.98], [-13.42, 2.18, 30.17], [-13.35, 4.39, 28.75], [-13.46, 2.1, 27.69], [-0.47, 3.41, 27.6]], "relaxed_positions_A": [[-5.37, 4.73, 7.3], [-7.35, 4.68, 7.14], [-7.2, 1.22, 7.62], [-5.46, 1.12, 7.26], [-7.93, 6.41, 8.07], [-9.83, 6.36, 8.1], [-4.94, 2.88, 8.13], [-7.7, 2.9, 8.23], [-5.26, 6.38, 10.07], [-7.41, 6.29, 10.1], [-7.3, 2.87, 10.15], [-5.43, 2.75, 10.16], [-7.9, 1.3, 10.96], [-9.79, 1.21, 11.03], [-4.94, 4.52, 11.07], [-7.71, 4.48, 11.12], [-5.24, 1.23, 12.93], [-7.4, 1.18, 12.96], [-7.31, 4.5, 13.0], [-5.43, 4.39, 13.06], [-7.9, 2.95, 13.87], [-9.78, 2.85, 13.93], [-4.94, 6.16, 13.97], [-7.71, 6.12, 14.0], [-5.24, 2.85, 15.83], [-7.4, 2.81, 15.85], [-7.31, 6.12, 15.9], [-5.43, 6.02, 15.96], [-7.9, 4.58, 16.77], [-9.78, 4.47, 16.83], [-4.94, 1.0, 16.87], [-7.71, 0.96, 16.89], [-5.24, 4.48, 18.73], [-7.4, 4.44, 18.75], [-7.31, 0.96, 18.8], [-5.43, 0.86, 18.85], [-7.9, 6.2, 19.66], [-9.78, 6.1, 19.72], [-4.94, 2.63, 19.77], [-7.71, 2.59, 19.79], [-5.23, 6.11, 21.61], [-7.4, 6.09, 21.65], [-7.31, 2.59, 21.68], [-5.43, 2.5, 21.73], [-7.89, 1.06, 22.59], [-9.78, 0.95, 22.59], [-4.94, 4.26, 22.63], [-7.72, 4.22, 22.61], [-5.24, 0.95, 24.43], [-7.42, 0.92, 24.61], [-7.31, 4.31, 24.48], [-5.44, 4.16, 24.59], [-7.91, 2.82, 25.43], [-9.8, 2.54, 25.44], [-4.83, 5.92, 25.47], [-7.78, 5.85, 25.4], [-0.44, 4.73, 7.3], [-2.42, 4.68, 7.14], [-2.27, 1.22, 7.62], [-0.53, 1.12, 7.26], [-3.0, 6.41, 8.07], [-4.9, 6.36, 8.1], [-0.01, 2.88, 8.13], [-2.77, 2.9, 8.23], [-0.33, 6.38, 10.07], [-2.48, 6.29, 10.1], [-2.37, 2.87, 10.15], [-0.5, 2.75, 10.16], [-2.96, 1.3, 10.96], [-4.86, 1.21, 11.03], [-0.01, 4.52, 11.07], [-2.78, 4.48, 11.12], [-0.31, 1.23, 12.93], [-2.47, 1.18, 12.96], [-2.38, 4.5, 13.0], [-0.5, 4.39, 13.06], [-2.96, 2.95, 13.87], [-4.84, 2.85, 13.93], [-0.0, 6.16, 13.97], [-2.77, 6.12, 14.0], [-0.31, 2.85, 15.83], [-2.47, 2.81, 15.85], [-2.38, 6.12, 15.9], [-0.5, 6.02, 15.96], [-2.96, 4.58, 16.77], [-4.84, 4.47, 16.83], [-0.0, 1.0, 16.87], [-2.77, 0.96, 16.89], [-0.31, 4.48, 18.73], [-2.47, 4.44, 18.75], [-2.38, 0.96, 18.8], [-0.5, 0.86, 18.85], [-2.96, 6.2, 19.66], [-4.84, 6.1, 19.72], [-0.0, 2.63, 19.77], [-2.77, 2.59, 19.79], [-0.32, 6.13, 21.63], [-2.49, 6.09, 21.68], [-2.38, 2.6, 21.68], [-0.5, 2.52, 21.72], [-2.95, 1.09, 22.59], [-4.83, 0.95, 22.58], [-0.02, 4.27, 22.64], [-2.79, 4.2, 22.71], [-0.33, 1.09, 24.44], [-2.5, 1.18, 24.62], [-2.41, 4.25, 24.62], [-0.55, 4.09, 24.6], [-3.2, 2.9, 25.81], [-5.12, 2.52, 25.45], [-0.25, 5.97, 25.43], [-2.63, 6.01, 25.34], [-10.3, 4.73, 7.3], [-12.29, 4.68, 7.14], [-12.13, 1.22, 7.62], [-10.4, 1.12, 7.26], [-12.87, 6.41, 8.07], [-14.77, 6.36, 8.1], [-9.88, 2.88, 8.13], [-12.64, 2.9, 8.23], [-10.19, 6.38, 10.07], [-12.35, 6.29, 10.1], [-12.24, 2.87, 10.15], [-10.37, 2.75, 10.16], [-12.83, 1.3, 10.96], [-14.72, 1.21, 11.03], [-9.88, 4.52, 11.07], [-12.64, 4.48, 11.12], [-10.18, 1.23, 12.93], [-12.34, 1.18, 12.96], [-12.24, 4.5, 13.0], [-10.36, 4.39, 13.06], [-12.83, 2.95, 13.87], [-14.71, 2.85, 13.93], [-9.87, 6.16, 13.97], [-12.64, 6.12, 14.0], [-10.18, 2.85, 15.83], [-12.34, 2.81, 15.85], [-12.24, 6.12, 15.9], [-10.36, 6.02, 15.96], [-12.83, 4.58, 16.77], [-14.71, 4.47, 16.83], [-9.87, 1.0, 16.87], [-12.64, 0.96, 16.89], [-10.18, 4.48, 18.73], [-12.34, 4.44, 18.75], [-12.24, 0.96, 18.8], [-10.36, 0.86, 18.85], [-12.83, 6.2, 19.66], [-14.71, 6.1, 19.72], [-9.87, 2.63, 19.77], [-12.64, 2.59, 19.79], [-10.2, 6.11, 21.61], [-12.36, 6.09, 21.67], [-12.24, 2.6, 21.7], [-10.37, 2.51, 21.74], [-12.83, 1.07, 22.6], [-14.71, 0.98, 22.59], [-9.88, 4.27, 22.65], [-12.68, 4.21, 22.71], [-10.21, 0.95, 24.45], [-12.35, 1.01, 24.62], [-12.29, 4.33, 24.61], [-10.42, 4.14, 24.62], [-12.7, 2.82, 25.75], [-14.64, 2.59, 25.42], [-9.84, 5.91, 25.49], [-12.88, 5.95, 25.41], [-0.42, 0.91, 37.71], [-0.42, 5.46, 37.1], [-2.27, 6.62, 36.36], [-0.42, 5.43, 34.81], [-2.27, 6.6, 34.06], [-0.42, 1.0, 33.31], [-2.25, 6.6, 31.77], [-0.43, 1.0, 30.98], [-0.41, 5.56, 30.31], [-0.44, 0.9, 28.7], [-0.39, 5.52, 27.99], [-2.36, 6.48, 27.19], [-4.12, 0.91, 37.71], [-4.12, 5.46, 37.1], [-5.97, 6.62, 36.36], [-4.12, 5.43, 34.81], [-5.97, 6.6, 34.06], [-4.12, 1.0, 33.31], [-5.96, 6.63, 31.76], [-4.07, 1.03, 31.02], [-4.12, 5.57, 30.38], [-4.01, 1.01, 28.75], [-4.17, 5.53, 28.13], [-5.95, -0.03, 27.7], [-2.27, 4.3, 37.71], [-2.27, 2.07, 37.1], [-4.12, 3.23, 36.36], [-2.27, 2.04, 34.81], [-4.12, 3.21, 34.06], [-2.27, 4.39, 33.31], [-4.13, 3.23, 31.77], [-2.26, 4.36, 31.02], [-2.24, 2.16, 30.21], [-2.28, 4.45, 28.8], [-2.22, 2.03, 27.64], [-4.01, 3.41, 27.42], [-7.82, 0.91, 37.71], [-7.82, 5.46, 37.1], [-9.67, 6.62, 36.36], [-7.82, 5.43, 34.81], [-9.67, 6.6, 34.06], [-7.82, 1.0, 33.31], [-9.68, 6.63, 31.75], [-7.82, 0.99, 30.98], [-7.82, 5.56, 30.2], [-7.79, 1.14, 28.74], [-7.81, 5.5, 27.73], [-9.69, 6.71, 27.89], [-5.97, 4.3, 37.71], [-5.97, 2.07, 37.1], [-7.82, 3.23, 36.36], [-5.97, 2.04, 34.81], [-7.82, 3.21, 34.06], [-5.97, 4.39, 33.31], [-7.82, 3.18, 31.76], [-6.0, 4.39, 31.02], [-5.93, 2.18, 30.29], [-6.03, 4.35, 28.74], [-5.85, 2.18, 27.93], [-7.79, 3.15, 27.19], [-11.52, 0.91, 37.71], [-11.52, 5.46, 37.1], [-13.37, 6.62, 36.36], [-11.52, 5.43, 34.81], [-13.37, 6.6, 34.06], [-11.52, 1.0, 33.31], [-13.39, 6.59, 31.77], [-11.57, 1.01, 31.01], [-11.52, 5.55, 30.38], [-11.65, 0.99, 28.73], [-11.43, 5.42, 28.14], [-13.17, 6.42, 27.21], [-9.67, 4.3, 37.71], [-9.67, 2.07, 37.1], [-11.52, 3.23, 36.36], [-9.67, 2.04, 34.81], [-11.52, 3.21, 34.06], [-9.67, 4.39, 33.31], [-11.51, 3.22, 31.77], [-9.63, 4.39, 31.02], [-9.7, 2.16, 30.3], [-9.56, 4.29, 28.74], [-9.76, 2.13, 27.95], [-11.59, 3.28, 27.28], [-13.38, 4.3, 37.71], [-13.37, 2.07, 37.1], [-0.42, 3.23, 36.36], [-13.37, 2.04, 34.81], [-0.42, 3.21, 34.06], [-13.37, 4.39, 33.31], [-0.42, 3.19, 31.77], [-13.37, 4.35, 31.01], [-13.41, 2.14, 30.21], [-13.33, 4.36, 28.77], [-13.47, 2.02, 27.68], [-0.46, 3.37, 27.64]], "largest_force_eV_per_A": 0.048}, "run_times": ["structure search with the learned potential PET-MAD and D3 (264 atoms): 695 s on 16 vCPUs (AMD EPYC).", "r²SCAN+rVV10 potentials and edges of a bulk crystal in our DFT code (8 atoms): 4 s on 16 vCPUs (AMD EPYC).", "HSE06 band edges of a bulk crystal in our DFT code (8 atoms): 5 s on 16 vCPUs (AMD EPYC).", "r²SCAN+rVV10 relaxation of a slab in our DFT code, 3 runs (96 to 264 atoms): 141 to 1,093 s each on 16 vCPUs (AMD EPYC, Intel Xeon).", "r²SCAN+rVV10 single point of a slab in our DFT code, 3 runs (96 to 264 atoms): 77 to 418 s each on 16 vCPUs (AMD EPYC)."]}